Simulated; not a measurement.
{"series": "incorporation of an adatom, as the top layers change (dopant: Pb; crystal: Si; face: (001)-2×1; cover: none)", "what_changes": "the top layers", "about": "These values are gathered from the members' own records, and the series may have further members that aren't given here. A pair of members is compared in the methods that have both. The methods disagree on it if two put it in opposite orders, each by more than any stated margin, and it's otherwise too close to tell if one is within that margin. Signs are counted likewise. A percentage is null where the mean size is within the margin. Agreement between methods doesn't show that they're right.", "quantities": [{"quantity": "the incorporation energy, in eV", "methods_and_checks": ["Plane-wave PAW DFT on slabs in the DFT code, with no zero-point terms. A learned potential proposed the structures, r²SCAN+rVV10 converged them, and any other method is a single point on those. This sort of energy hasn't been checked against measurements. RPBE has no dispersion term, so can put a state that dispersion binds, as it does a large adsorbed molecule, far too high. The methods' agreement is therefore also counted without it."], "members": [{"member": "the crystal's own", "r²SCAN+rVV10": 0.3, "HSE06-D3(BJ)": 0.33, "rev-vdW-DF2": 0.31, "RPBE": 0.35}, {"member": "with its top layer of As", "note": "Its own record lists a doubt.", "r²SCAN+rVV10": 1.19, "HSE06-D3(BJ)": 1.21, "rev-vdW-DF2": 1.28, "RPBE": 1.29}, {"member": "with its top layer of Sb", "note": "Its own record lists a doubt.", "r²SCAN+rVV10": 0.91, "HSE06-D3(BJ)": 1.09, "rev-vdW-DF2": 0.75, "RPBE": 0.78}], "agreement": {"margin": 0.03, "all methods but RPBE": {"on_each_member's_sign": {"agree": 3, "disagree": 0}, "on_each_pair's_order": {"agree": 3, "disagree": 0}}, "all methods": {"on_each_member's_sign": {"agree": 3, "disagree": 0}, "on_each_pair's_order": {"agree": 3, "disagree": 0}}, "HSE06-D3(BJ) against r²SCAN+rVV10": {"on_each_member's_sign": {"agree": 3, "disagree": 0}, "on_each_pair's_order": {"agree": 3, "disagree": 0}, "mean_difference": 0.0767, "mean_absolute_difference_as_percent_of_the_mean_size": 9.6, "mean_absolute_difference_in_changes_between_members_as_percent_of_their_mean_size": 18.0}, "rev-vdW-DF2 against r²SCAN+rVV10": {"on_each_member's_sign": {"agree": 3, "disagree": 0}, "on_each_pair's_order": {"agree": 3, "disagree": 0}, "mean_difference": -0.02, "mean_absolute_difference_as_percent_of_the_mean_size": 10.8, "mean_absolute_difference_in_changes_between_members_as_percent_of_their_mean_size": 28.1}, "RPBE against r²SCAN+rVV10": {"on_each_member's_sign": {"agree": 3, "disagree": 0}, "on_each_pair's_order": {"agree": 3, "disagree": 0}, "mean_difference": 0.00667, "mean_absolute_difference_as_percent_of_the_mean_size": 11.7, "mean_absolute_difference_in_changes_between_members_as_percent_of_their_mean_size": 25.8}}}]}